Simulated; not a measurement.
{"material": "P6₃/mmc Zr₂N₂S(0001) on P-3m1 SrZn₂P₂(0001)", "family": "junctions of semiconductors and insulators", "design": {"substrate": "SrZn2P2", "film": "Zr2N2S", "fit": 1}, "method": "One abrupt interface between two stoichiometric slabs in vacuum, at 0 K, with the film strained to the substrate. Indices are on the axes of each space group's standard setting. Each crystal was relaxed beforehand in r²SCAN+rVV10 in VASP. The learned potential PET-MAD ranked its faces and endings, and with D3 chose the arrangement, and but for magnetic metals and some other magnets set the film's thinning and inner displacements and each slab's far face, which DFT holds as they are. r²SCAN+rVV10 in our DFT code (PAW, 480 eV, dipole correction) relaxed up to 6 Å on each side of the interface, and the same atoms of each slab alone, for up to three pairs of endings. The values are those of the pair with the highest work of separation less the cost of its two cuts, which is the potential's less what the bare slabs gain in DFT. Band edges are those of the unstrained bulk crystals in HSE06, plus any spin–orbit shift from r²SCAN in VASP, lined up by the atoms' potentials in each slab's middle, and followed to the interface along any field there.", "check_against_measurements": {"summary": "The valence offsets were compared with published measurements on 103 pairs, whatever face was measured, and the conduction offsets on 40, many of them derived from measured gaps. They were 0.91 and 0.93 eV off (root mean square). Half of the valence offsets were within 0.38 eV, but 19 missed by over 1 eV, and the worst by 3.9 eV. Sorted afterwards, those with a face that is said to be made neutral by a partly filled plane, or with a warning of a field, did no better than predicting no change, and those with a gap of over 6 eV were about 1.2 eV off. The work and the dipole are unchecked. About a fifth of the library was added after this comparison: most of its magnets, ordered alloys and semimetals, every crystal of over 24 atoms, and those with Pr, Nd or a noble gas.", "properties": {"valence offset": {"bar": "missed, with a mean error in a change of 0.92 eV, against a bar of 0.35 and 1.76 for predicting no change", "least_change_taken_as_resolved": "0.95 eV"}, "conduction offset": {"bar": "missed, with a mean error in a change of 0.70 eV, against a bar of 0.35 and 1.42 for predicting no change", "least_change_taken_as_resolved": "0.95 eV"}}}, "warnings": ["Nothing tests how far the two crystals would react in time, or whether this interface could be grown. Other faces, endings or oxygen contents can give very different values."], "caution": "Some of these results are doubtful; see the notes after them.", "substrate": {"formula": "SrZn2P2", "space_group": "P-3m1", "lattice_lengths_A": [4.068, 4.068, 7.079], "face": "(0001)", "cells_in_the_ending": 1, "outer_planes_before_relaxing": "Zn, P at 0.7 Å, Sr at 2.6 Å", "on_the_relaxed_bare_face": "each element's outermost atom lies at a depth of 0.0 Å for Zn, 0.3 Å for P and 2.4 Å for Sr", "hse06_gap_eV": 1.45, "r2scan_rvv10_gap_without_spin_orbit_coupling_eV": 1.05, "spin_orbit_coupling_included": true, "bare_ionisation_energy_eV": 5.01, "bare_electron_affinity_eV": 3.56}, "film": {"formula": "Zr2N2S", "space_group": "P6_3/mmc", "lattice_lengths_A": [3.612, 3.612, 12.842], "face": "(0001)", "cells_in_the_ending": 1, "outer_planes_before_relaxing": "N, Zr at 0.4 Å, S at 2.3 Å", "on_the_relaxed_bare_face": "each element's outermost atom lies at a depth of 0.0 Å for N, 0.6 Å for Zr and 2.5 Å for S", "note": "The lattice lengths are the unstrained crystal's, and the bare levels the strained film's.", "hse06_gap_eV": 1.43, "r2scan_rvv10_gap_without_spin_orbit_coupling_eV": 0.88, "spin_orbit_coupling_included": true, "bare_ionisation_energy_eV": 5.79, "bare_electron_affinity_eV": 4.36}, "fit": "4 cells of Zr₂N₂S(0001) on 3 of SrZn₂P₂(0001), with [2-1-10] along [1-100], in 43.0 Å² and 140 atoms; the film is strained by −2.5% and −2.5% in the plane and +1.9% along its normal", "values": {"valence_offset_eV": -1.11, "conduction_offset_eV": -1.13, "work_of_separation_J_per_m2": 0.61, "shortest_distance_across_A": 2.24, "interface_dipole_eV": -0.33, "alignment": "staggered (type II), with the lower conduction edge in Zr₂N₂S and the higher valence edge in SrZn₂P₂"}, "standard_errors": {"valence_offset_eV": 0.2, "conduction_offset_eV": 0.2, "interface_dipole_eV": 0.2}, "definitions": {"valence_offset_eV": "The film's valence edge less the substrate's.", "conduction_offset_eV": "The film's conduction edge less the substrate's.", "work_of_separation_J_per_m2": "The energy to part the interface into two relaxed slabs, with the film still strained.", "shortest_distance_across_A": "The shortest distance between an atom of the substrate and one of the film.", "interface_dipole_eV": "How far joining raises the film's levels against the substrate's, from where a common vacuum level puts them.", "standard_errors": "Rough allowances for tied endings, a field in a slab, charge in r²SCAN's bands or a semimetal's gap on the k-mesh. They aren't statistical, and leave out the method's own error."}, "search": ["the learned potential PET-MAD, with D3's dispersion, relaxed 32 placings, and has a work of separation of 0.74 J/m² for this one", "SrZn₂P₂ ends, before relaxing and in one cell of its face, in Zn, P at 0.7 Å, Sr at 2.6 Å", "Zr₂N₂S ends, before relaxing and in one cell of its face, in N, Zr at 0.4 Å, S at 2.3 Å"], "other_endings": [], "bonding": "shortest distance across 2.24 Å (N–Zn, the film's atom first); contacts within 1.17 times their covalent radii and 0.7 Å of both atoms' shortest: N–Zn 7.0 per nm² at 2.24–2.25 Å", "structure": {"cell_A": [[0.0, 7.046, 0.0], [-6.102, -3.523, 0.0], [0.0, 0.0, 67.2]], "symbols": "Zn P Sr P Zn Zn P Sr P Zn Zn P Sr P Zn Zn P Sr P Zn Zn P Sr P Zn Zn P Sr P Zn Zn P Sr P Zn Zn P Sr P Zn Zn P Sr P Zn Zn P Sr P Zn Zn P Sr P Zn Zn P Sr P Zn N Zr S Zr N N Zr S Zr N N Zr S Zr N N Zr S Zr N N Zr S Zr N N Zr S Zr N N Zr S Zr N N Zr S Zr N N Zr S Zr N N Zr S Zr N N Zr S Zr N N Zr S Zr N N Zr S Zr N N Zr S Zr N N Zr S Zr N N Zr S Zr N", "substrate_atoms": 60, "positions_from_the_learned_potential_A": [[-2.04, 1.18, 7.21], [-4.07, 2.35, 7.55], [-4.07, 0.0, 9.62], [-2.03, 1.17, 11.56], [-4.07, 2.35, 12.22], [-2.03, 1.17, 14.06], [-4.07, 2.35, 14.73], [-4.07, 0.0, 16.68], [-2.03, 1.17, 18.63], [-4.07, 2.35, 19.3], [-2.03, 1.17, 21.14], [-4.07, 2.35, 21.81], [-4.07, 0.0, 23.76], [-2.03, 1.17, 25.71], [-4.07, 2.35, 26.38], [-2.03, 1.17, 28.22], [-4.08, 2.34, 28.87], [-4.07, 0.0, 30.89], [-2.0, 1.27, 32.8], [-4.18, 2.21, 33.4], [-4.07, -2.35, 7.21], [-0.0, 2.35, 7.55], [-0.0, 0.0, 9.62], [-4.07, -2.35, 11.56], [-0.0, 2.35, 12.22], [-4.07, -2.35, 14.06], [-0.0, 2.35, 14.73], [0.0, 0.0, 16.68], [-4.07, -2.35, 18.63], [-0.0, 2.35, 19.3], [-4.07, -2.35, 21.14], [-0.0, 2.35, 21.81], [0.0, 0.0, 23.76], [-4.07, -2.35, 25.71], [-0.0, 2.35, 26.38], [-4.07, -2.35, 28.22], [-6.09, -1.18, 28.87], [-0.01, -0.0, 30.88], [-4.01, 4.61, 32.79], [-5.93, -1.2, 33.4], [-0.0, 4.7, 7.21], [-2.04, -1.17, 7.55], [-2.04, 3.52, 9.62], [-0.0, 4.7, 11.56], [-2.03, 5.87, 12.22], [-0.0, 4.7, 14.06], [-2.03, 5.87, 14.73], [-2.03, 3.52, 16.68], [-0.0, 4.7, 18.63], [-2.03, 5.87, 19.3], [-0.0, 4.7, 21.14], [-2.03, 5.87, 21.81], [-2.03, 3.52, 23.76], [-0.0, 4.7, 25.71], [-2.03, 5.87, 26.38], [-0.0, 4.7, 28.22], [-2.04, -1.17, 28.87], [-2.04, 3.52, 30.8], [-0.11, 4.68, 32.79], [-2.11, -1.02, 33.4], [-4.09, 3.53, 59.99], [-5.1, -1.76, 59.41], [-0.02, -0.0, 57.52], [-5.11, -1.76, 55.62], [-4.09, 3.52, 55.14], [-5.11, -1.76, 53.39], [-4.09, 3.52, 52.91], [-0.02, -0.0, 51.0], [-4.09, 3.52, 49.08], [-5.1, -1.76, 48.6], [-4.09, 3.52, 46.85], [-5.11, -1.76, 46.37], [-0.02, -0.0, 44.45], [-5.1, -1.76, 42.53], [-4.09, 3.52, 42.05], [-5.11, -1.76, 40.31], [-4.09, 3.53, 39.85], [-0.02, -0.0, 37.86], [-4.07, 3.66, 36.02], [-5.28, -1.61, 35.45], [-4.09, 0.0, 59.99], [-5.1, 1.76, 59.41], [-0.02, 3.52, 57.52], [-5.11, 1.76, 55.62], [-4.09, -0.0, 55.14], [-5.11, 1.76, 53.39], [-4.09, -0.0, 52.91], [-0.02, 3.52, 51.0], [-4.09, -0.0, 49.08], [-5.1, 1.76, 48.6], [-4.09, -0.0, 46.85], [-5.11, 1.76, 46.37], [-0.02, 3.52, 44.45], [-5.1, 1.76, 42.53], [-4.09, -0.0, 42.05], [-5.1, 1.77, 40.31], [-4.09, -0.0, 39.85], [-0.02, 3.53, 37.93], [-4.09, -0.0, 36.13], [-4.89, 1.83, 35.46], [-1.04, 5.29, 59.99], [-2.05, 0.0, 59.41], [-3.07, -1.76, 57.52], [-2.06, 0.0, 55.62], [-1.04, 5.28, 55.14], [-2.05, -0.0, 53.39], [-1.04, 5.28, 52.91], [-3.07, -1.76, 51.0], [-1.04, 5.28, 49.08], [-2.05, -0.0, 48.6], [-1.04, 5.28, 46.85], [-2.05, -0.0, 46.37], [-3.07, -1.76, 44.45], [-2.05, 0.0, 42.53], [-1.04, 5.28, 42.05], [-2.05, -0.01, 40.31], [-1.03, 5.28, 39.85], [-3.08, -1.77, 37.94], [-0.93, 5.2, 36.02], [-2.1, -0.23, 35.46], [-1.04, 1.76, 59.99], [-2.05, 3.53, 59.41], [-3.07, 1.76, 57.52], [-2.06, 3.52, 55.62], [-1.04, 1.76, 55.14], [-2.05, 3.52, 53.39], [-1.04, 1.76, 52.91], [-3.07, 1.76, 51.0], [-1.04, 1.76, 49.08], [-2.05, 3.52, 48.6], [-1.04, 1.76, 46.85], [-2.05, 3.52, 46.37], [-3.07, 1.76, 44.45], [-2.05, 3.52, 42.53], [-1.04, 1.76, 42.05], [-2.06, 3.52, 40.31], [-1.04, 1.76, 39.85], [-3.07, 1.75, 37.93], [-1.16, 1.71, 36.01], [-2.05, 3.52, 35.58]], "relaxed_positions_A": [[-2.04, 1.18, 7.21], [-4.07, 2.35, 7.55], [-4.07, 0.0, 9.62], [-2.03, 1.17, 11.56], [-4.07, 2.35, 12.22], [-2.03, 1.17, 14.06], [-4.07, 2.35, 14.73], [-4.07, 0.0, 16.68], [-2.03, 1.17, 18.63], [-4.07, 2.35, 19.3], [-2.03, 1.17, 21.14], [-4.07, 2.35, 21.81], [-4.07, 0.0, 23.76], [-2.03, 1.17, 25.71], [-4.07, 2.35, 26.38], [-2.03, 1.17, 28.22], [-4.08, 2.34, 28.88], [-4.07, -0.0, 30.86], [-1.99, 1.29, 32.83], [-4.17, 2.21, 33.38], [-4.07, -2.35, 7.21], [-0.0, 2.35, 7.55], [-0.0, 0.0, 9.62], [-4.07, -2.35, 11.56], [0.0, 2.35, 12.22], [-4.07, -2.35, 14.06], [0.0, 2.35, 14.73], [0.0, 0.0, 16.68], [-4.07, -2.35, 18.63], [0.0, 2.35, 19.3], [-4.07, -2.35, 21.14], [0.0, 2.35, 21.81], [0.0, 0.0, 23.76], [-4.07, -2.35, 25.71], [0.0, 2.35, 26.38], [-4.07, -2.35, 28.22], [-6.09, -1.18, 28.88], [-0.0, -0.0, 30.86], [-4.0, 4.6, 32.83], [-5.94, -1.19, 33.38], [-0.0, 4.7, 7.21], [-2.04, -1.17, 7.55], [-2.04, 3.52, 9.62], [-0.0, 4.7, 11.56], [-2.03, 5.87, 12.22], [0.0, 4.7, 14.06], [-2.03, 5.87, 14.73], [-2.03, 3.52, 16.68], [0.0, 4.7, 18.63], [-2.03, 5.87, 19.3], [0.0, 4.7, 21.14], [-2.03, 5.87, 21.81], [-2.03, 3.52, 23.76], [0.0, 4.7, 25.71], [-2.03, 5.87, 26.38], [0.0, 4.7, 28.22], [-2.04, -1.16, 28.88], [-2.04, 3.52, 30.78], [-0.13, 4.68, 32.83], [-2.11, -1.03, 33.38], [-4.08, 3.52, 60.03], [-5.1, -1.76, 59.45], [-0.02, -0.0, 57.56], [-5.1, -1.76, 55.65], [-4.08, 3.52, 55.18], [-5.1, -1.76, 53.43], [-4.08, 3.52, 52.95], [-0.02, -0.0, 51.04], [-4.08, 3.52, 49.12], [-5.1, -1.76, 48.64], [-4.08, 3.52, 46.89], [-5.1, -1.76, 46.41], [-0.01, -0.0, 44.49], [-5.1, -1.76, 42.57], [-4.08, 3.52, 42.09], [-5.11, -1.77, 40.34], [-4.08, 3.53, 39.86], [-0.02, -0.0, 37.9], [-4.06, 3.65, 36.01], [-5.27, -1.61, 35.48], [-4.08, 0.0, 60.03], [-5.1, 1.76, 59.45], [-0.02, 3.52, 57.56], [-5.1, 1.76, 55.65], [-4.08, -0.0, 55.18], [-5.1, 1.76, 53.43], [-4.08, -0.0, 52.95], [-0.02, 3.52, 51.04], [-4.08, -0.0, 49.12], [-5.1, 1.76, 48.64], [-4.08, -0.0, 46.89], [-5.1, 1.76, 46.41], [-0.01, 3.52, 44.49], [-5.1, 1.76, 42.57], [-4.08, -0.0, 42.09], [-5.1, 1.76, 40.34], [-4.08, -0.0, 39.87], [-0.02, 3.53, 37.96], [-4.08, -0.0, 36.14], [-4.88, 1.83, 35.48], [-1.03, 5.29, 60.03], [-2.05, 0.0, 59.45], [-3.07, -1.76, 57.56], [-2.05, -0.0, 55.65], [-1.03, 5.28, 55.18], [-2.05, -0.0, 53.43], [-1.03, 5.28, 52.95], [-3.07, -1.76, 51.04], [-1.03, 5.28, 49.12], [-2.05, -0.0, 48.64], [-1.03, 5.28, 46.89], [-2.05, -0.0, 46.41], [-3.06, -1.76, 44.49], [-2.05, -0.0, 42.57], [-1.03, 5.28, 42.09], [-2.05, -0.01, 40.34], [-1.03, 5.28, 39.86], [-3.07, -1.77, 37.96], [-0.93, 5.2, 36.01], [-2.1, -0.23, 35.48], [-1.03, 1.76, 60.03], [-2.05, 3.52, 59.45], [-3.07, 1.76, 57.56], [-2.05, 3.52, 55.65], [-1.03, 1.76, 55.18], [-2.05, 3.52, 53.43], [-1.03, 1.76, 52.95], [-3.07, 1.76, 51.04], [-1.03, 1.76, 49.12], [-2.05, 3.52, 48.64], [-1.03, 1.76, 46.89], [-2.05, 3.52, 46.41], [-3.06, 1.76, 44.49], [-2.05, 3.52, 42.57], [-1.03, 1.76, 42.09], [-2.05, 3.52, 40.34], [-1.04, 1.76, 39.86], [-3.06, 1.76, 37.96], [-1.15, 1.71, 36.0], [-2.05, 3.52, 35.6]], "largest_force_eV_per_A": 0.011}, "notes_on_the_results": {"warnings": ["In r²SCAN's narrower gaps the two crystals' bands overlap, so charge that passes between them may make the offsets too small."]}, "run_times": ["structure search with the learned potential PET-MAD and D3 (140 atoms): 131 s on 16 vCPUs (AMD EPYC).", "r²SCAN+rVV10 potentials and edges of a bulk crystal in our DFT code, 2 runs (5 to 10 atoms): 5 to 8 s each on 16 vCPUs (AMD EPYC).", "HSE06 band edges of a bulk crystal in our DFT code, 2 runs (5 to 10 atoms): 9 to 10 s each on 16 vCPUs (AMD EPYC, Intel Xeon).", "r²SCAN+rVV10 relaxation of a slab in our DFT code, 3 runs (60 to 140 atoms): 38 to 974 s each on 16 vCPUs (AMD EPYC, Intel Xeon).", "r²SCAN+rVV10 single point of a slab in our DFT code, 3 runs (60 to 140 atoms): 60 to 279 s each on 16 vCPUs (Intel Xeon)."]}